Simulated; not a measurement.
{"formula": "V12Sn3Bi", "space_group": "Pmmm", "property": "Bader charges", "method": {"name": "r²SCAN, with Bader's analysis of the density", "program": "our DFT code", "known_error": "In our tests on over 100 crystals, our DFT code's and VASP's mean charges of an element differed by 0.01 e in the median, and by about 0.3 e at most, in perchlorates, where our DFT code's match a calculation with all the electrons."}, "notes": ["Sites are numbered by element in the order of the structure's list, and are given only where an element's atoms differ by 0.05 e or more.", "A Bader charge is not an oxidation state: in a salt it's usually smaller, and in an alloy it also counts how the atoms share the space.", "Our own script averages the atoms' charges, and gives any maximum of the density on a bond between two like atoms of a non-metal or metalloid to those atoms.", "Electrons between the atoms, as in an electride, count as an atom's unless the density has a maximum there.", "The values leave out spin–orbit coupling."], "caution": "The crystal's structure or ground state is in some doubt; see the notes after the results.", "values": {"mean_charges_e": {"V": 0.4, "Sn": -1.19, "Bi": -1.24}, "charges_of_unlike_sites_e": {"Sn1": -1.23, "Sn2": -1.17}, "mean_basin_volumes_Å3": {"V": 13.0, "Sn": 22.1, "Bi": 24.3}}, "structure": {"cell": {"a": 4.988, "b": 4.991, "c": 9.896}, "sites": [["V", "2m", 0, 0.2561, 0], ["V", "2n", 0, 0.2438, 0.5], ["V", "2s", 0.5, 0, 0.1254], ["V", "2s", 0.5, 0, 0.3701], ["V", "4x", 0.2396, 0.5, 0.2465], ["Sn", "1f", 0.5, 0.5, 0], ["Sn", "2q", 0, 0, 0.2496], ["Bi", "1h", 0.5, 0.5, 0.5]], "relaxed_in": "r²SCAN", "starting_structure": "a guess, made by putting other elements into a structure that a learned potential had relaxed, and scaling its cell"}, "ground_state": {"method": "r²SCAN", "program": "our DFT code", "energy_above_hull_meV_per_atom": 55, "magnetic_order": "antiferromagnetic"}, "notes_on_the_results": {"notes": ["The remaining notes are on the crystal's structure and ground state.", "DFT often gives a metal weak moments that the real one lacks, so this one's may not be real.", "In its magnetic order, a distortion strains the crystal by up to 0.8% and shifts atoms by up to 0.09 Å, which is averaged out in the structure that is given."]}, "run_times": {"this_property": ["Our DFT code, r²SCAN single point with Bader charges (16 atoms, 360 k-points, spin-polarised): 3.4 min on 16 vCPUs (AMD EPYC)."]}}